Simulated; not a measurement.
{"title": "A radical breaks one of a surface atom's bonds (the etchant: H; the surface: Ge(100)-(2×1), with one Br on each dimer atom; the site: 1; the bond: to *Ge (a back bond); the atom's end groups: Br₂; the atom's bonds to the solid: 2; the atom that the radical attacks: the reacting one; the earlier steps: 1 × Br₂)", "sort": "a radical breaks one of a surface atom's bonds", "series": [{"series": "A radical breaks one of a surface atom's bonds (the surface: Ge(100)-(2×1), with one Br on each dimer atom; the site: 1; the bond: to *Ge (a back bond); the atom's end groups: Br₂; the atom's bonds to the solid: 2; the atom that the radical attacks: the reacting one; the earlier steps: 1 × Br₂)", "what_changes": "the etchant", "here": "H"}, {"series": "A radical breaks one of a surface atom's bonds (the etchant: H; the atom's end groups: Br₂; the atom's bonds to the solid: 2; the atom that the radical attacks: the reacting one; the earlier steps: 1 × Br₂; the kind of bond: one to the solid)", "what_changes": "the surface and its site", "here": "Ge(100)-(2×1), with one Br on each dimer atom; site 1; (*Ge)₂GeBr₂; bond to *Ge (a back bond)"}, {"series": "A radical breaks one of a surface atom's bonds (the etchant: H; the surface: Ge(100)-(2×1), with one Br on each dimer atom; the site: 1; the atom's end groups at first: Br; the atom that the radical attacks: the reacting one; the kind of bond: one to the solid; the earlier steps' gas: Br₂)", "what_changes": "the number of earlier steps on that atom, and where an atom has unlike bonds the one that breaks", "here": "1, (*Ge)₂GeBr₂, bond to *Ge (a back bond)"}, {"series": "A radical breaks one of a surface atom's bonds (the etchant: H; the surface: Ge(100)-(2×1), with one X on each dimer atom; the site: 1; the bond: to *Ge (a back bond); the atom's end groups: X₂; the atom's bonds to the solid: 2; the atom that the radical attacks: the reacting one; the earlier steps: 1 × X₂)", "what_changes": "the halogen X", "here": "Br"}], "method": "The structures were to be converged with r²SCAN+rVV10 on a slab, in VASP 6.6.1, after any search for them with a learned potential.", "no_result": "The search with the potential found no path. Nor did the potential find a product that holds together.", "run_times": ["r²SCAN+rVV10 relaxation in VASP, with the learned potential PET-MAD choosing the steps (80 atoms): 640 s on 16 vCPUs (AMD EPYC).", "r²SCAN+rVV10 single point in VASP, after a rough start in RPBE, 10 runs (80 to 83 atoms): 353 to 1,304 s each on 32 vCPUs (AMD EPYC, Intel Xeon).", "search for the lowest product with the learned potential PET-MAD and D3(BJ), 3 runs (82 to 83 atoms): 134 to 199 s each on 16 vCPUs (AMD EPYC, Intel Xeon).", "r²SCAN+rVV10 relaxation in VASP, with the learned potential PET-MAD choosing the steps, 9 runs (80 to 83 atoms): 377 to 1,332 s each on 32 vCPUs (AMD EPYC, Intel Xeon).", "r²SCAN+rVV10 relaxation of a molecule in VASP, with the learned potential PET-MAD choosing the steps, 2 runs (1 to 2 atoms): 103 to 223 s each on 8 vCPUs (AMD EPYC).", "r²SCAN+rVV10 single point of a molecule in VASP, after a rough start in RPBE, 2 runs (1 to 2 atoms): 146 to 199 s each on 8 vCPUs (AMD EPYC).", "relaxations with the learned potential PET-MAD and D3(BJ) (82 atoms): 198 s on 8 vCPUs (AMD EPYC).", "search for the step's paths with the learned potential PET-MAD and D3(BJ), 2 runs (83 atoms): 1,577 to 4,116 s each on 16 vCPUs (AMD EPYC, Intel Xeon).", "starts for a second search with the learned potential PET-MAD and D3(BJ), 2 runs (83 atoms): 109 to 157 s each on 8 vCPUs (Intel Xeon).", "searches for saddles and their ends with a learned potential, and not DFT, 2 runs (83 atoms): 41 to 186 s each on one shared H100.", "rev-vdW-DF2 single point of a molecule in VASP, after a rough start in RPBE (1 atoms): 72 s on 8 vCPUs (AMD EPYC).", "RPBE single point of a molecule in VASP, after a rough start in RPBE (1 atoms): 32 s on 8 vCPUs (Intel Xeon).", "HSE06-D3(BJ) single point of a molecule in VASP, after a rough start in RPBE (1 atoms): 55 s on 8 vCPUs (AMD EPYC).", "rev-vdW-DF2 single point in VASP, after a rough start in RPBE (82 atoms): 529 s on 16 vCPUs (Intel Xeon).", "RPBE single point in VASP, after a rough start in RPBE (82 atoms): 676 s on 16 vCPUs (AMD EPYC).", "HSE06-D3(BJ) single point in VASP, after a rough start in RPBE, 2 runs (82 to 83 atoms): 1,863 to 3,965 s each on 32 vCPUs (AMD EPYC).", "rev-vdW-DF2 single point in VASP, after a rough start in RPBE (83 atoms): 248 s on 32 vCPUs (Intel Xeon).", "RPBE single point in VASP, after a rough start in RPBE (83 atoms): 213 s on 32 vCPUs (AMD EPYC).", "r²SCAN+rVV10 force constants by finite differences in VASP, 2 runs (82 to 83 atoms): 2,832 to 5,182 s each on 32 vCPUs (AMD EPYC).", "r²SCAN+rVV10 force constants by finite differences in VASP (1 atoms): 307 s on 8 vCPUs (AMD EPYC).", "search for open lines to the bond with the learned potential PET-MAD and D3(BJ) (83 atoms): 472 s on 16 vCPUs (AMD EPYC).", "r²SCAN+rVV10 search for a direct attack in VASP, with the learned potential PET-MAD choosing the steps, 5 runs (83 atoms): 2,283 to 9,331 s each on 32 vCPUs (AMD EPYC, Intel Xeon)."]}